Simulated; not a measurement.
{"formula": "Ca3La2Ag9", "space_group": "C222", "property": "Bader charges", "method": {"name": "r²SCAN, with Bader's analysis of the density", "program": "our DFT code", "known_error": "In our tests on over 100 crystals, our DFT code's and VASP's mean charges of an element differed by 0.01 e in the median, and by about 0.3 e at most, in perchlorates, where our DFT code's match a calculation with all the electrons."}, "notes": ["Sites are numbered by element in the order of the structure's list, and are given only where an element's atoms differ by 0.05 e or more.", "A Bader charge is not an oxidation state: in a salt it's usually smaller, and in an alloy it also counts how the atoms share the space.", "Our own script averages the atoms' charges, and gives any maximum of the density on a bond between two like atoms of a non-metal or metalloid to those atoms.", "Electrons between the atoms, as in an electride, count as an atom's unless the density has a maximum there."], "values": {"mean_charges_e": {"Ca": 1.28, "La": 1.51, "Ag": -0.76}, "charges_of_unlike_sites_e": {"Ca1": 1.25, "Ca2": 1.25, "Ca3": 1.34, "Ag1": -0.37, "Ag2": -0.97, "Ag3": -0.65, "Ag4": -0.81}, "mean_basin_volumes_Å3": {"Ca": 14.0, "La": 25.1, "Ag": 26.0}}, "structure": {"cell": {"a": 5.922, "b": 10.504, "c": 10.485}, "sites": [["Ca", "2a", 0, 0, 0], ["Ca", "2b", 0, 0.5, 0], ["Ca", "2c", 0.5, 0, 0.5], ["La", "4k", 0.25, 0.25, 0.7441], ["Ag", "2d", 0, 0, 0.5], ["Ag", "4k", 0.25, 0.25, 0.0654], ["Ag", "4k", 0.25, 0.25, 0.4417], ["Ag", "8l", 0.2322, 0.0594, 0.2554]], "relaxed_in": "r²SCAN", "starting_structure": "a guess, made by putting other elements into another crystal's structure, and relaxing or resizing it with learned potentials"}, "ground_state": {"method": "r²SCAN", "program": "our DFT code", "energy_above_hull_meV_per_atom": 95, "magnetic_order": "none"}, "run_times": {"this_property": ["Our DFT code, r²SCAN single point with Bader charges (14 atoms, 320 k-points): 17 s on 16 vCPUs (AMD EPYC)."]}}